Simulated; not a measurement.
{"series": "Local modes of Be_Ga–v_O in β-Ga₂O₃, by charge", "what_changes": "the charge", "about": "These values are gathered from the members' own records, and the series may have further members that aren't given here. A pair of members is compared in the methods that have both. The methods disagree on it if two put it in opposite orders, each by more than any stated margin, and it's otherwise too close to tell if one is within that margin. Signs are counted likewise. A percentage is null where the mean size is within the margin. Agreement between methods doesn't show that they're right.", "quantities": [{"quantity": "the harmonic wavenumber of the highest local vibrational mode of the defect's light atoms and their neighbours, in cm⁻¹", "methods_and_checks": ["Plane-wave PAW DFT in VASP, by finite displacements, in cells of 64 to 224 sites. Each method relaxes the defect itself, on one fixed lattice. A mode counts as local only outside the host's phonon bands, so a defect with none may still vibrate faster than one whose mode lies in a gap between them. Another method's value is for the mode that is highest in r²SCAN, though it may not be that method's own highest. It's r²SCAN's value times their ratio, which may be from a smaller cell or fewer k-points. A small v is a vacancy. For modes of heavier atoms, r²SCAN passed a check against 45 measured lines in semiconductors, with none in an oxide. It found no mode for one. Its harmonic values of the rest were 2.0% off on average and 9% at worst, and its changes between defects in one host were 8% off, with the right sign in 269 of the 270 that were over 3%. HSE06 was about 2% off, and PBEsol and RPBE 3 to 4% too low."], "members": [{"member": "-1", "note": "In r²SCAN it lies 11% above the host's phonon bands. The light atom with the largest share is Be (67%), which is nearest to O at 1.57 Å and O at 1.57 Å.", "r²SCAN": 900.0, "HSE06": 910.0, "PBEsol": 886.0, "RPBE": 895.0}, {"member": "+1", "note": "In r²SCAN it lies 15% above the host's phonon bands. The light atom with the largest share is Be (68%), which is nearest to O at 1.56 Å and O at 1.56 Å.", "r²SCAN": 933.0, "HSE06": 942.0, "PBEsol": 929.0, "RPBE": 953.0}], "agreement": {"margin": 10.0, "all methods": {"on_each_member's_sign": {"agree": 2, "disagree": 0}, "on_each_pair's_order": {"agree": 1, "disagree": 0}}, "HSE06 against r²SCAN": {"on_each_member's_sign": {"agree": 2, "disagree": 0}, "on_each_pair's_order": {"agree": 1, "disagree": 0}, "mean_difference": 9.5, "mean_absolute_difference_as_percent_of_the_mean_size": 1.0, "mean_absolute_difference_in_changes_between_members_as_percent_of_their_mean_size": 3.0}, "PBEsol against r²SCAN": {"on_each_member's_sign": {"agree": 2, "disagree": 0}, "on_each_pair's_order": {"agree": 1, "disagree": 0}, "mean_difference": -9.0, "mean_absolute_difference_as_percent_of_the_mean_size": 1.0, "mean_absolute_difference_in_changes_between_members_as_percent_of_their_mean_size": 30.3}, "RPBE against r²SCAN": {"on_each_member's_sign": {"agree": 2, "disagree": 0}, "on_each_pair's_order": {"agree": 1, "disagree": 0}, "mean_difference": 7.5, "mean_absolute_difference_as_percent_of_the_mean_size": 1.4, "mean_absolute_difference_in_changes_between_members_as_percent_of_their_mean_size": 75.8}}}]}